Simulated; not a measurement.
{"formula": "Ba6Ag16N", "space_group": "Im-3m", "property": "Bader charges", "method": {"name": "r²SCAN, with Bader's analysis of the density", "program": "our DFT code", "known_error": "In our tests on over 100 crystals, our DFT code's and VASP's mean charges of an element differed by 0.01 e in the median, and by about 0.3 e at most, in perchlorates, where our DFT code's match a calculation with all the electrons."}, "notes": ["Sites are numbered by element in the order of the structure's list, and are given only where an element's atoms differ by 0.05 e or more.", "A Bader charge is not an oxidation state: in a salt it's usually smaller, and in an alloy it also counts how the atoms share the space.", "Our own script averages the atoms' charges, and gives any maximum of the density on a bond between two like atoms of a non-metal or metalloid to those atoms.", "Electrons between the atoms, as in an electride, count as an atom's unless the density has a maximum there."], "structure": {"cell": {"a": 10.316}, "sites": [["Ba", "12e", 0.2683, 0, 0], ["Ag", "8c", 0.25, 0.25, 0.25], ["Ag", "24h", 0, 0.3325, 0.3325], ["N", "2a", 0, 0, 0]], "relaxed_in": "r²SCAN", "starting_structure": "a guess, made by putting other elements into another crystal's structure, and relaxing or resizing it with learned potentials"}, "values": {"mean_charges_e": {"Ba": 1.24, "Ag": -0.35, "N": -1.83}, "charges_of_unlike_sites_e": {"Ag1": -0.42, "Ag2": -0.33}, "mean_basin_volumes_Å3": {"Ba": 26.5, "Ag": 23.1, "N": 20.0}}, "ground_state": {"method": "r²SCAN", "program": "our DFT code", "energy_above_hull_meV_per_atom": 16, "magnetic_order": "none"}, "run_times": {"this_property": ["Our DFT code, r²SCAN single point with Bader charges (23 atoms, 6×6×6 k-mesh): 27 s on 16 vCPUs (Intel Xeon)."]}}